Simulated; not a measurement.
{"formula": "Ti2V3Mn", "space_group": "R-3m", "property": "plasma frequency and Fermi velocity", "method": {"name": "r²SCAN", "program": "The DFT code and BoltzTraP2 26.3.1", "known_error": "In our tests on 28 metals, its plasma frequencies missed the measured ones by 13% in the median and were mostly too high, most of all in the magnets Fe and FeSn, at 1.7 and 2.6 times the measured."}, "notes": ["BoltzTraP2 interpolated the bands from 264 irreducible k-points. The sums over the Fermi surface are at 300 K, without spin–orbit coupling. The plasma frequency is Drude's, unscreened. All electrons are taken to have one mean free path λ, which isn't calculated. Correlations that make electrons heavier are left out."], "values": {"plasma_frequency_eV": 3.48, "rms_fermi_velocity_1e5_m_per_s": 2.38, "resistivity_times_mean_free_path_1e-16_ohm_m2": 10.5, "lowest_plasma_frequency_eV": 3.18, "highest_plasma_frequency_eV": 3.62, "resistivity_times_mean_free_path_along_best_axis_1e-16_ohm_m2": 9.93, "resistivity_times_mean_free_path_along_worst_axis_1e-16_ohm_m2": 12.0}, "structure": {"cell": {"a": 5.1, "c": 11.306}, "sites": [["Ti", "6c", 0, 0, 0.3741], ["V", "9d", 0.5, 0, 0.5], ["Mn", "3a", 0, 0, 0]], "relaxed_in": "r²SCAN", "starting_structure": "a guess, made by putting other elements into another crystal's structure, and relaxing or resizing it with learned potentials"}, "ground_state": {"method": "r²SCAN", "program": "dft", "energy_above_hull_meV_per_atom": 40, "magnetic_order": "none"}, "notes_on_the_results": {"notes": ["The plasma frequency is 3.62 eV in the ab plane and 3.18 along c, with a root mean square of 3.48. On their own k-mesh, these sums have 1.16 states per eV and atom at the Fermi level.", "The resistivity times λ is 9.93 × 10⁻¹⁶ Ω m² in the ab plane and 12.0 along c, with a harmonic mean of 10.5."]}, "run_times": {"this_property": ["r²SCAN single point with band energies, 3 runs (6 atoms, 8×8×8 k-mesh): from 10 s (bands at 111 k-points) to 13 s (bands at 320 k-points) on 4 vCPUs (AMD EPYC), summing to 35 s.", "BoltzTraP2, band interpolation and Boltzmann transport, 2 runs (6 atoms, 7 bands): 5 s (111 irreducible k-points) and 5 s (264 irreducible k-points) on 4 vCPUs (Intel Xeon).", "Together these used 3.0 vCPU-minutes."]}}